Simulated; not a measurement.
{"reaction": "Co(CH2CHCH2)(CO)3 + SiCl4 → CoCl(CO)3 + SiCl3CH2CHCH2", "what": "Exchange of ligands in the gas: CH2CHCH2 on Co changes places with Cl on the Si of SiCl4.", "abbreviations": {"CH2CHCH2": "allyl"}, "about": "One reaction of two uncharged molecules in the gas. The first is a precursor for atomic layer or chemical vapour deposition, a fragment of one or the product of its earlier exchanges, and the other a co-reactant, etchant, by-product or radical that it may meet. Such reactions run where doses overlap, and are only analogues of those on a surface. The reaction was listed by rule, so the same pair may react faster in another way, and its molecules may never have been made. Each is taken as a monomer, though some, such as BH3 and many of Al's, dimerise. Formulas show which atoms are joined, and no multiple bonds.", "method": {"program": "PySCF 2.15.1, in Gaussian basis sets with density fitting. Elements beyond Kr have scalar-relativistic core potentials, and lighter ones no relativity.", "search": "The learned potential OrbMol-v2 searched each molecule's shapes, conformers and spins. It sought the path from random guesses with the bonds half made, and by drawing the free molecules together, and followed each saddle down on both sides. Isomers of one complex are taken to interconvert freely.", "structures": "The lowest few forms of each molecule and the lowest path's saddles were relaxed in ωB97X-D3(BJ), in def2-TZVP with def2-SVP on C and H. So were that path's intermediates, and the reactants' complex and the deepest one where the potential binds them by over 34 kJ/mol, in one whole spin. That functional also gave the harmonic vibrations (by finite differences), the dipoles, the Mayer bond orders and the Hirshfeld charges, whose free atoms are spherical, spin-restricted Hartree–Fock ones. A structure that is marked as repeated is ωB97X-V's instead, as are its vibrations.", "energies": "Single points on those structures in def2-TZVPD, with no counterpoise correction. ωB97M-V is the main method, and each molecule has the spin that is lowest in it. Open shells are unrestricted, and so is a singlet saddle, pair's complex or molecule with a partly filled d shell, where ωB97X-D3(BJ) finds that lower. Those states were tested for stability only in that functional, from which the others start. The d⁰ molecules of Cr, Ru and Os were tested too, unless a doubt says otherwise, but are taken as open shells only where all four functionals prefer that by 8 kJ/mol or more, since exact exchange favours it. Other singlet molecules are restricted and untested. r²SCAN has no exact exchange, and usually puts barriers too low. Spin–orbit coupling is left out, but for the levels of free O, OH and halogen atoms, which are from separate first-order PBE0 runs in our DFT code.", "CCSD(T)": "On restricted Hartree–Fock orbitals with a frozen core, in def2-TZVPP, plus MP2's change on going to def2-QZVPP. It isn't extrapolated to a complete basis. Transition metals' outer s and p shells, and the d shells of Ga to Br and In to I, are correlated in these valence bases with no counterpoise correction, which overbinds their saddles and complexes (by up to 26 kJ/mol, or 39%, in a few tests in MP2).", "thermal_terms": "Ideal gases at 1 bar, of rigid rotors with unscaled harmonic vibrations, each in one conformer. The entropy of modes under about 100 cm⁻¹ is damped by Grimme's formula. All the methods share these terms.", "rates": "Transition-state theory from the free reactants over each saddle, with Eckart's tunnelling. That is in series with their meeting, as hard spheres 5 Å across, and with the products' parting, by detailed balance with such a meeting (or for a single product, with its falling apart at kT/h). They're forward rates, in the limit of high pressure, with any complex in a steady state. An error of 10 kJ/mol changes one eightfold at 300 °C. The shared entropies' error can be tenfold too, and isn't in the spread."}, "known_errors": ["Against measurements on small molecules, ωB97M-V missed three of our five marks. Its reaction enthalpies are off by 7 kJ/mol on average (8%) in 27 cases with no transition metal, which passed, and by 20 (24%) in 14 with one, which missed. Its 16 rates of abstraction are off threefold on average, which passed. Its 12 other rates are off twentyfold, and their changes between like cases by 106%, which missed. The worst are its only two of transition metals: Ti(NMe2)4 with NH3 is ten million times too slow, for no known reason, and Fe(CO)4 with H2, which changes spin, 20,000 times too fast. Its 20 activation energies are off by 7 kJ/mol (42%), which missed. In that order CCSD(T), which lacks that Ti case, is off by 6%, 16%, elevenfold, eightfold and 21%. Four more cases have no calculated rate. Nearly all the rates are of silanes and germanes, and none is of Mo, W, Ru, Rh or Ir, nor of an exchange between centres, a silylation, an addition to an oxo or a transfer of O.", "In 47 random cases with a rate, most of them small, a separate search from other random starts gave one over ten times higher in 1 (2%), by 300,000 times, and over ten times lower in 2.", "DFT refines only the potential's lowest saddle for a stage, unless that fails. "], "molecules": {"Co(CH2CHCH2)(CO)3": {"spin": "singlet", "reacting_bonds": ["Co–C 1.99 Å, order 0.48; summed over that group's 3 donor atoms, 1.93"], "charges_e": ["Co -0.02"], "dipole_D": 1.75, "symmetry_number": 1}, "SiCl4": {"spin": "singlet", "reacting_bonds": ["Si–Cl 2.02 Å, order 1.25"], "charges_e": ["Si +0.34"], "dipole_D": 0.01, "symmetry_number": 12}, "CoCl(CO)3": {"spin": "triplet", "reacting_bonds": ["Co–Cl 2.15 Å, order 0.94"], "charges_e": ["Co +0.06"], "dipole_D": 4.51, "symmetry_number": 3}, "SiCl3CH2CHCH2": {"spin": "singlet", "reacting_bonds": ["Si–C 1.85 Å, order 1.10"], "charges_e": ["Si +0.36"], "dipole_D": 1.86, "symmetry_number": 1}}, "reaction_enthalpy_at_298_K_kJ_mol": {"ωB97M-V": -14.8, "PW6B95-D3(BJ)": -5.1, "PBE0-D3(BJ)": 2.8, "r²SCAN-D4": 65.8, "CCSD(T)": 68.5, "range": "83.3 kJ/mol, 265% of their mean size", "signs": "differ"}, "of_which_zero_point_kJ_mol": -9.9, "reaction_entropy_at_298_K_J_mol_K": 71.0, "ωB97M-V_reaction_free_energy_at_1_bar_kJ_mol": {"100 °C": -40.5, "200 °C": -46.4, "300 °C": -52.3, "400 °C": -58.0}, "paths": [{"whole_spin": "singlet", "tries": 192, "path": "The lowest found. A lower one may exist.", "stages": [{"saddle_between": "the reactants' complex and an intermediate that of the reacting bonds has only the old Co–C and the new Co–Cl, by descents on the potential, whose saddle is like this one", "imaginary_mode_cm-1": "112i", "enthalpy_over_the_free_reactants_at_298_K_kJ_mol": {"ωB97M-V": 156.8, "PW6B95-D3(BJ)": 155.4, "PBE0-D3(BJ)": 159.9, "r²SCAN-D4": 169.6, "range": "14.2 kJ/mol, 9% of their mean size", "signs": "agree"}, "of_which_zero_point_kJ_mol": 0.2, "entropy_at_298_K_J_mol_K": -168.9, "parting": ["Co–C 2.04 Å, order 0.90; summed over that group's 3 donor atoms, 0.99", "Si–Cl 2.15 Å, order 0.87"], "forming": ["Co–Cl 2.28 Å, order 0.52", "Si–C 3.29 Å, order 0.02"], "other_bonds_between_the_two": ["Co–Si 2.55 Å, order 0.46"], "charge_on_the_first_reactants_atoms_e": 0.05, "structure_Å": "Co 0.00 0.00 0.00; C 3.04 -1.54 1.98; H 4.05 -1.25 2.28; H 2.90 -2.57 1.62; C 2.02 -0.68 2.06; H 2.21 0.33 2.43; C 0.61 -1.00 1.68; H 0.49 -2.08 1.54; H -0.07 -0.70 2.49; C 1.51 -0.75 -0.80; O 2.37 -1.30 -1.30; C -0.54 0.80 -1.58; O -0.82 1.23 -2.59; C -1.32 -1.17 0.00; O -2.11 -1.99 -0.03; Cl -2.62 2.40 -0.01; Si -1.42 1.58 1.42; Cl -1.41 3.00 2.93; Cl 0.63 2.00 0.90; Cl -2.52 0.16 2.43"}, {"repeated": "So it was repeated in ωB97X-V, which gave any structure and vibrations here. ", "saddle_between": "an intermediate that of the reacting bonds has only the old Co–C and the new Co–Cl and the products' complex, by descents on the potential, whose saddle is like this one", "imaginary_mode_cm-1": "163i", "enthalpy_over_the_free_reactants_at_298_K_kJ_mol": {"ωB97M-V": 159.4, "PW6B95-D3(BJ)": 161.4, "PBE0-D3(BJ)": 175.7, "r²SCAN-D4": 206.7, "range": "47.3 kJ/mol, 27% of their mean size", "signs": "agree"}, "of_which_zero_point_kJ_mol": -3.8, "entropy_at_298_K_J_mol_K": -163.3, "parting": ["Co–C 2.31 Å, order 0.29; summed over that group's 3 donor atoms, 0.36", "Si–Cl 3.12 Å, order 0.09"], "forming": ["Co–Cl 2.24 Å, order 0.92", "Si–C 2.01 Å, order 0.79"], "other_bonds_between_the_two": ["Co–Si 2.53 Å, order 0.37"], "charge_on_the_first_reactants_atoms_e": 0.27, "structure_Å": "Co 0.00 0.00 0.00; C 1.09 1.87 -3.17; H 0.82 2.75 -3.76; H 1.03 0.90 -3.68; C 1.46 1.99 -1.90; H 1.51 2.97 -1.43; C 1.88 0.81 -1.06; H 2.99 0.77 -1.03; H 1.67 -0.14 -1.57; C 0.58 -1.71 -0.06; O 0.92 -2.79 -0.09; C -0.89 -0.35 1.52; O -1.54 -0.55 2.44; C -1.12 -0.02 -1.57; O -1.90 0.04 -2.39; Cl -0.71 2.09 0.36; Si 2.14 0.97 0.93; Cl 3.18 2.74 0.83; Cl 1.40 1.13 2.85; Cl 3.49 -0.59 1.16"}]}, {"whole_spin": "triplet", "tries": 152, "path": "The lowest that one search found. A lower one may exist.", "another_search": "Those tries were in two searches, and the other's path is 3.1 powers of ten slower at 300 °C in ωB97M-V.", "stages": [{"imaginary_mode_cm-1": "231i", "enthalpy_over_the_free_reactants_at_298_K_kJ_mol": {"ωB97M-V": 129.7, "PW6B95-D3(BJ)": 125.1, "PBE0-D3(BJ)": 135.2, "r²SCAN-D4": 194.1, "range": "69.0 kJ/mol, 47% of their mean size", "signs": "agree"}, "of_which_zero_point_kJ_mol": -8.4, "entropy_at_298_K_J_mol_K": -133.4, "parting": ["Co–C 2.10 Å, order 0.68; summed over that group's 3 donor atoms, 0.80", "Si–Cl 2.06 Å, order 1.09"], "forming": ["Co–Cl 2.92 Å, order 0.14", "Si–C 2.62 Å, order 0.33"], "charge_on_the_first_reactants_atoms_e": 0.07, "spin_on_them": 1.91, "structure_Å": "Co 0.00 0.00 0.00; C -0.73 1.51 -1.27; H -1.34 2.21 -0.69; H 0.16 1.99 -1.68; C -1.47 0.74 -2.24; H -0.86 0.22 -2.99; C -2.82 0.52 -2.31; H -3.23 -0.01 -3.17; H -3.52 1.14 -1.74; C -0.05 -1.70 0.92; O 0.00 -2.67 1.49; C 0.49 1.17 1.42; O 0.72 1.98 2.18; C 1.70 -0.18 -0.89; O 2.63 -0.18 -1.53; Cl -3.64 -3.09 0.59; Si -3.28 -1.51 -0.72; Cl -5.10 -1.35 -1.59; Cl -1.77 -2.39 -1.80; Cl -2.83 -0.08 0.70"}, {"saddle_between": "an intermediate that of the reacting bonds has only the old Si–Cl and the new Co–Cl and the new Si–C and the products' complex, by descents on the potential, whose saddle is like this one", "imaginary_mode_cm-1": "56i", "enthalpy_over_the_free_reactants_at_298_K_kJ_mol": {"ωB97M-V": 50.4, "PW6B95-D3(BJ)": 53.4, "PBE0-D3(BJ)": 75.7, "r²SCAN-D4": 157.6, "range": "107.2 kJ/mol, 127% of their mean size", "signs": "agree"}, "of_which_zero_point_kJ_mol": -5.4, "entropy_at_298_K_J_mol_K": -147.4, "parting": ["Co–C 2.56 Å, order 0.25; summed over that group's 3 donor atoms, 0.44", "Si–Cl 2.32 Å, order 0.69"], "forming": ["Co–Cl 2.47 Å, order 0.44", "Si–C 1.93 Å, order 1.04"], "other_bonds_between_the_two": ["Co–Cl 2.79 Å, order 0.25"], "charge_on_the_first_reactants_atoms_e": 0.3, "spin_on_them": 1.9, "structure_Å": "Co 0.00 0.00 0.00; C -1.72 1.79 -2.27; H -2.58 2.32 -1.84; H -1.76 1.91 -3.37; C -1.74 0.34 -1.95; H -1.22 -0.31 -2.67; C -2.38 -0.26 -0.92; H -2.42 -1.35 -0.85; H -2.97 0.32 -0.21; C 0.57 -1.67 -0.83; O 0.90 -2.63 -1.34; C -0.87 -0.68 1.61; O -1.40 -1.03 2.54; C 1.73 0.56 0.86; O 2.68 0.94 1.34; Cl -0.34 4.14 -3.29; Si -0.13 2.75 -1.73; Cl -0.84 2.28 0.43; Cl 1.31 3.96 -0.78; Cl 1.23 1.18 -2.21"}]}], "rates": {"whole_spin": "triplet", "°C": [100, 200, 300, 400], "log10_rate_constant_cm3_per_molecule_and_s": {"ωB97M-V": [-31.7, -27.8, -25.3, -23.5], "PW6B95-D3(BJ)": [-31.1, -27.3, -24.9, -23.1], "PBE0-D3(BJ)": [-32.5, -28.4, -25.8, -23.9], "r²SCAN-D4": [-40.7, -34.9, -31.2, -28.5], "range": [9.6, 7.6, 6.3, 5.4]}, "ωB97M-V_log10_chance_per_collision": [-22.1, -18.3, -15.7, -14.0], "ωB97M-V_limited_at_300_°C_by": "a saddle", "ωB97M-V_tunnelling_factor_at_the_highest_saddle": [1.0, 1.0, 1.0, 1.0]}, "doubts": ["Some of these results are doubtful; see the notes after them."], "notes_on_the_results": {"doubts": ["CCSD(T) is unsure for Co(CH2CHCH2)(CO)3, whose T1 diagnostic is 0.052.", "The rate is the triplet path's, which the reactants in their lowest spins can reach only by a change of spin. That crossing wasn't calculated, and can make it far slower.", "The singlet path, which the reactants enter with no crossing, gives a log10 rate constant of -29.7 at 300 °C in ωB97M-V, which is what would remain if they never crossed on the way in."]}, "run_times": ["search over shapes, conformers and spins, with the learned potential OrbMol-v2, 4 runs (5 to 15 atoms): 10 to 78 s each on 4 vCPUs (AMD EPYC, Intel Xeon).", "ωB97X-D3(BJ) relaxations and vibrations, and single points in four functionals, in PySCF, 3 runs (5 to 15 atoms): 105 to 2,497 s each on 8 vCPUs (AMD EPYC).", "ωB97X-D3(BJ) relaxations and vibrations, and single points in four functionals, in PySCF (8 atoms): 2,742 s on 16 vCPUs (AMD EPYC).", "search for a reaction's path, with the learned potential OrbMol-v2, 4 runs (20 atoms): 418 to 1,013 s each on 16 vCPUs (AMD EPYC, Intel Xeon).", "ωB97X-D3(BJ) saddle search and vibrations, and single points in four functionals, in PySCF, 5 runs (20 atoms): 3,056 to 6,227 s each on 32 vCPUs (AMD EPYC, Intel Xeon).", "ωB97X-V saddle search and vibrations, and single points in four functionals, in PySCF (20 atoms): 6,763 s on 32 vCPUs (Intel Xeon).", "ωB97X-D3(BJ) relaxation of a complex, its vibrations, and single points in four functionals, in PySCF, 2 runs (20 atoms): 3,990 to 4,180 s each on 32 vCPUs (AMD EPYC, Intel Xeon).", "ωB97X-V relaxation of a complex, its vibrations, and single points in four functionals, in PySCF (20 atoms): 6,127 s on 32 vCPUs (AMD EPYC).", "CCSD(T) in a triple-zeta basis, and MP2 in that and a quadruple-zeta one, in PySCF, 2 runs (8 to 15 atoms): 4,518 to 5,087 s each on 32 vCPUs (AMD EPYC).", "CCSD(T) in a triple-zeta basis, and MP2 in that and a quadruple-zeta one, in PySCF (5 atoms): 164 s on 8 vCPUs (AMD EPYC).", "CCSD(T) in a triple-zeta basis, and MP2 in that and a quadruple-zeta one, in PySCF (12 atoms): 1,025 s on 16 vCPUs (AMD EPYC)."]}